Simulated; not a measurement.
{"material": "Pna2₁ LiB₃O₅(100) on P6₃mc AlN(11-20)", "family": "junctions of semiconductors and insulators", "design": {"substrate": "AlN", "film": "LiB3O5", "fit": 1}, "method": "One abrupt interface between two stoichiometric slabs in vacuum, at 0 K, with the film strained to the substrate. Indices are on the axes of each space group's standard setting. Each crystal was relaxed beforehand in r²SCAN+rVV10 in VASP. The learned potential PET-MAD ranked its faces and endings, and with D3 chose the arrangement, and but for magnetic metals and some other magnets set the film's thinning and inner displacements and each slab's far face, which DFT holds as they are. r²SCAN+rVV10 in our DFT code (PAW, 480 eV, dipole correction) relaxed up to 6 Å on each side of the interface, and the same atoms of each slab alone, for up to three pairs of endings. The values are those of the pair with the highest work of separation less the cost of its two cuts, which is the potential's less what the bare slabs gain in DFT. Band edges are those of the unstrained bulk crystals in HSE06, plus any spin–orbit shift from r²SCAN in VASP, lined up by the atoms' potentials in each slab's middle, and followed to the interface along any field there.", "check_against_measurements": {"summary": "The valence offsets were compared with published measurements on 103 pairs, whatever face was measured, and the conduction offsets on 40, many of them derived from measured gaps. They were 0.91 and 0.93 eV off (root mean square). Half of the valence offsets were within 0.38 eV, but 19 missed by over 1 eV, and the worst by 3.9 eV. Sorted afterwards, those with a face that is said to be made neutral by a partly filled plane, or with a warning of a field, did no better than predicting no change, and those with a gap of over 6 eV were about 1.2 eV off. The work and the dipole are unchecked. About a fifth of the library was added after this comparison: most of its magnets, ordered alloys and semimetals, every crystal of over 24 atoms, and those with Pr, Nd or a noble gas.", "properties": {"valence offset": {"bar": "missed, with a mean error in a change of 0.92 eV, against a bar of 0.35 and 1.76 for predicting no change", "least_change_taken_as_resolved": "0.95 eV"}, "conduction offset": {"bar": "missed, with a mean error in a change of 0.70 eV, against a bar of 0.35 and 1.42 for predicting no change", "least_change_taken_as_resolved": "0.95 eV"}}}, "warnings": ["Only those faces of LiB₃O₅ that have small cells were tried, so it may have one of lower energy.", "Nothing tests how far the two crystals would react in time, or whether this interface could be grown. Other faces, endings or oxygen contents can give very different values."], "caution": "Some of these results are doubtful; see the notes after them.", "substrate": {"formula": "AlN", "space_group": "P6_3mc", "lattice_lengths_A": [3.102, 3.102, 4.972], "face": "(11-20)", "cells_in_the_ending": 1, "outer_planes_before_relaxing": "Al₂N₂, Al₂N₂ at 1.6 Å", "on_the_relaxed_bare_face": "each element's outermost atom lies at a depth of 0.0 Å for N and 0.2 Å for Al", "hse06_gap_eV": 5.64, "r2scan_rvv10_gap_without_spin_orbit_coupling_eV": 4.88, "spin_orbit_coupling_included": false, "bare_ionisation_energy_eV": 6.85, "bare_electron_affinity_eV": 1.2}, "film": {"formula": "LiB3O5", "space_group": "Pna2_1", "lattice_lengths_A": [8.302, 7.328, 5.168], "face": "(100)", "cells_in_the_ending": 1, "outer_planes_before_relaxing": "LiO, B at 1.1 Å, O₂ at 1.6 Å, BO at 2.3 Å (the cut goes through a plane of LiO₂, and leaves it partly filled, with LiO)", "on_the_relaxed_bare_face": "each element's outermost atom lies at a depth of 0.0 Å for O, 0.3 Å for Li and 0.9 Å for B", "note": "The lattice lengths are the unstrained crystal's, and the bare levels the strained film's.", "hse06_gap_eV": 8.42, "r2scan_rvv10_gap_without_spin_orbit_coupling_eV": 7.15, "spin_orbit_coupling_included": false, "bare_ionisation_energy_eV": 9.33, "bare_electron_affinity_eV": 0.91}, "fit": "2 cells of LiB₃O₅(100) on 3 of AlN(11-20), with [001] along [1-100], in 80.1 Å² and 324 atoms; the film is strained by +4.0% and +1.8% in the plane and −2.7% along its normal", "values": {"valence_offset_eV": -2.27, "conduction_offset_eV": 0.51, "work_of_separation_J_per_m2": 1.74, "shortest_distance_across_A": 1.47, "interface_dipole_eV": 0.21, "alignment": "straddling (type I), with the lower conduction edge in AlN and the higher valence edge in AlN"}, "standard_errors": {}, "definitions": {"valence_offset_eV": "The film's valence edge less the substrate's.", "conduction_offset_eV": "The film's conduction edge less the substrate's.", "work_of_separation_J_per_m2": "The energy to part the interface into two relaxed slabs, with the film still strained.", "shortest_distance_across_A": "The shortest distance between an atom of the substrate and one of the film.", "interface_dipole_eV": "How far joining raises the film's levels against the substrate's, from where a common vacuum level puts them."}, "search": ["the learned potential PET-MAD, with D3's dispersion, relaxed 32 placings of 2 pairs of endings, and has a work of separation of 1.80 J/m² for this one", "AlN ends, before relaxing and in one cell of its face, in Al₂N₂, Al₂N₂ at 1.6 Å", "LiB₃O₅ ends, before relaxing and in one cell of its face, in LiO, B at 1.1 Å, O₂ at 1.6 Å, BO at 2.3 Å (the cut goes through a plane of LiO₂, and leaves it partly filled, with LiO)"], "other_endings": ["in the same DFT with LiB₃O₅ ending in O, B at 0.4 Å, BO at 0.7 Å, LiO₂ at 1.2 Å (the cut goes through a plane of O₂, and leaves it partly filled, with O), which ranks 0.35 J/m² behind: valence offset −2.34 eV, conduction offset +0.43 eV, dipole −0.35 eV and work of separation 1.26 J/m², with a bare ionisation energy of 8.84 eV for LiB₃O₅ and B–N nearest across (its joined cell's furthest atom, of Li, moved 1.69 Å; less sure, for a rearranged joined cell)"], "bonding": "shortest distance across 1.47 Å (B–N, the film's atom first); contacts within 1.17 times their covalent radii and 0.7 Å of both atoms' shortest: B–N 2.5 per nm² at 1.47 Å, O–Al 5.0 per nm² at 1.76–1.86 Å, Li–N 2.5 per nm² at 2.03–2.05 Å", "structure": {"cell_A": [[0.0, 5.372, 0.0], [-14.915, 0.0, 0.0], [0.0, 0.0, 53.76]], "symbols": "Al Al N N Al Al N N Al Al N N Al Al N N Al Al N N Al Al N N Al Al N N Al Al N N Al Al N N Al Al N N Al Al N N Al Al N N Al Al N N Al Al N N Al Al N N Al Al N N Al Al N N Al Al N N Al Al N N Al Al N N Al Al N N Al Al N N Al Al N N Al Al N N Al Al N N Al Al N N Al Al N N Al Al N N Al Al N N Al Al N N Al Al N N Al Al N N Al Al N N Al Al N N Al Al N N Al Al N N O Li B O O O B B O O B B O O O Li O B B O Li O O O B B O O B B O O O Li O B B O Li O O O B B O O B B O O O Li O B B O Li O O O B B O O B B O O O Li O B B O Li O O O B B O O B B O O O B Li O O Li B O O O B B O O B B O O O Li O B B O Li O O O B B O O B B O O O Li O B B O Li O O O B B O O B B O O O Li O B B O Li O O O B B O O B B O O O Li O B B O Li O O O B B O O B B O O O B Li O", "substrate_atoms": 144, "positions_from_the_learned_potential_A": [[-5.07, 0.73, 7.0], [-7.56, 4.64, 7.0], [-6.84, 0.9, 6.83], [-9.32, 4.48, 6.83], [-4.97, 3.57, 8.32], [-7.46, 1.8, 8.32], [-6.87, 3.58, 8.35], [-9.35, 1.79, 8.35], [-4.98, 0.89, 9.93], [-7.47, 4.48, 9.93], [-6.88, 0.91, 9.91], [-9.37, 4.47, 9.91], [-4.98, 3.58, 11.46], [-7.47, 1.79, 11.46], [-6.88, 3.58, 11.46], [-9.36, 1.79, 11.46], [-4.98, 0.9, 13.01], [-7.47, 4.48, 13.01], [-6.88, 0.9, 13.01], [-9.36, 4.48, 13.01], [-4.98, 3.58, 14.56], [-7.47, 1.79, 14.56], [-6.88, 3.58, 14.56], [-9.36, 1.79, 14.56], [-4.98, 0.9, 16.11], [-7.47, 4.48, 16.11], [-6.88, 0.9, 16.11], [-9.36, 4.48, 16.11], [-4.98, 3.58, 17.66], [-7.47, 1.79, 17.66], [-6.88, 3.58, 17.66], [-9.36, 1.79, 17.66], [-4.98, 0.89, 19.21], [-7.46, 4.47, 19.21], [-6.88, 0.89, 19.21], [-9.35, 4.47, 19.18], [-4.97, 3.58, 20.75], [-7.44, 1.78, 20.78], [-6.86, 3.57, 20.74], [-9.35, 1.78, 20.73], [-4.99, 0.9, 22.36], [-7.46, 4.45, 22.32], [-6.9, 0.86, 22.35], [-9.35, 4.44, 22.2], [-5.16, 3.44, 23.65], [-7.41, 1.78, 23.95], [-6.93, 3.52, 23.79], [-9.35, 1.7, 23.83], [-0.1, 0.73, 7.0], [-2.59, 4.64, 7.0], [-1.86, 0.9, 6.83], [-4.35, 4.48, 6.83], [-14.91, 3.57, 8.32], [-2.48, 1.8, 8.32], [-1.89, 3.58, 8.35], [-4.38, 1.79, 8.35], [-0.01, 0.89, 9.93], [-2.49, 4.48, 9.93], [-1.91, 0.91, 9.91], [-4.39, 4.47, 9.91], [-0.01, 3.58, 11.46], [-2.49, 1.79, 11.46], [-1.9, 3.58, 11.46], [-4.39, 1.79, 11.46], [-0.01, 0.9, 13.01], [-2.49, 4.48, 13.01], [-1.91, 0.9, 13.01], [-4.39, 4.48, 13.01], [-0.01, 3.58, 14.56], [-2.49, 1.79, 14.56], [-1.91, 3.58, 14.56], [-4.39, 1.79, 14.56], [-0.01, 0.9, 16.11], [-2.49, 4.48, 16.11], [-1.91, 0.9, 16.11], [-4.39, 4.48, 16.11], [-0.01, 3.58, 17.66], [-2.49, 1.79, 17.66], [-1.91, 3.58, 17.66], [-4.39, 1.79, 17.66], [-0.02, 0.9, 19.22], [-2.49, 4.48, 19.23], [-1.91, 0.91, 19.24], [-4.38, 4.48, 19.21], [-0.03, 3.59, 20.77], [-2.51, 1.81, 20.82], [-1.92, 3.61, 20.8], [-4.4, 1.78, 20.76], [-0.05, 0.89, 22.31], [-2.5, 4.5, 22.4], [-1.91, 0.94, 22.41], [-4.4, 4.5, 22.32], [-0.06, 3.71, 23.91], [-2.61, 1.95, 23.94], [-1.88, 3.65, 23.91], [-4.41, 1.84, 23.81], [-10.05, 0.73, 7.0], [-12.53, 4.64, 7.0], [-11.81, 0.9, 6.83], [-14.29, 4.48, 6.83], [-9.94, 3.57, 8.32], [-12.43, 1.8, 8.32], [-11.84, 3.58, 8.35], [-14.32, 1.79, 8.35], [-9.95, 0.89, 9.93], [-12.44, 4.48, 9.93], [-11.85, 0.91, 9.91], [-14.34, 4.47, 9.91], [-9.95, 3.58, 11.46], [-12.44, 1.79, 11.46], [-11.85, 3.58, 11.46], [-14.33, 1.79, 11.46], [-9.95, 0.9, 13.01], [-12.44, 4.48, 13.01], [-11.85, 0.9, 13.01], [-14.34, 4.48, 13.01], [-9.95, 3.58, 14.56], [-12.44, 1.79, 14.56], [-11.85, 3.58, 14.56], [-14.34, 1.79, 14.56], [-9.95, 0.9, 16.11], [-12.44, 4.48, 16.11], [-11.85, 0.9, 16.11], [-14.34, 4.48, 16.11], [-9.95, 3.58, 17.66], [-12.44, 1.79, 17.66], [-11.85, 3.58, 17.66], [-14.34, 1.79, 17.66], [-9.94, 0.88, 19.19], [-12.45, 4.47, 19.2], [-11.84, 0.88, 19.19], [-14.34, 4.48, 19.22], [-9.95, 3.56, 20.7], [-12.44, 1.79, 20.7], [-11.85, 3.57, 20.74], [-14.33, 1.79, 20.78], [-9.9, 0.85, 22.23], [-12.42, 4.49, 22.31], [-11.81, 0.89, 22.27], [-14.31, 4.48, 22.31], [-9.91, 3.56, 23.74], [-12.46, 2.0, 23.55], [-11.77, 3.59, 23.81], [-14.27, 1.81, 23.88], [-13.45, 2.34, 46.93], [-14.28, 0.83, 46.63], [-12.99, 3.19, 46.08], [-13.51, 4.51, 45.91], [-11.95, 2.9, 45.13], [-14.41, 0.72, 44.5], [-13.47, 5.14, 44.69], [-4.27, 3.64, 44.04], [-12.46, 4.81, 43.77], [-1.2, 2.24, 43.72], [-0.08, 1.34, 43.33], [-2.38, 2.19, 43.12], [-3.32, 3.25, 43.1], [-13.92, 2.14, 42.67], [-0.54, 0.31, 42.39], [-12.28, 0.96, 42.37], [-2.79, 1.11, 42.34], [-1.77, 0.26, 41.86], [-14.26, 2.99, 41.65], [-13.27, 3.9, 41.23], [-3.8, 3.74, 41.04], [-0.55, 2.99, 41.06], [-2.1, 4.79, 40.82], [-12.76, 0.64, 40.48], [-13.68, 4.98, 40.46], [-1.03, 4.01, 40.15], [-14.84, 4.95, 39.75], [-3.65, 2.26, 39.7], [-12.22, 1.32, 39.29], [-2.49, 2.3, 38.98], [-1.57, 3.33, 38.96], [-13.31, 2.12, 38.66], [-4.3, 0.3, 38.37], [-0.09, 1.05, 38.37], [-2.12, 1.23, 38.17], [-3.1, 0.32, 37.76], [-13.0, 2.97, 37.63], [-13.99, 3.86, 37.2], [-1.09, 3.76, 37.02], [-11.79, 3.02, 37.04], [-2.79, 4.84, 36.74], [-14.51, 0.61, 36.42], [-13.6, 4.95, 36.41], [-3.86, 4.02, 36.11], [-12.43, 4.95, 35.71], [-1.24, 2.26, 35.66], [-0.14, 1.34, 35.25], [-2.41, 2.26, 34.95], [-3.32, 3.29, 34.95], [-13.98, 2.15, 34.63], [-0.6, 0.32, 34.32], [-12.27, 1.07, 34.35], [-2.8, 1.17, 34.16], [-1.81, 0.28, 33.73], [-14.28, 3.0, 33.6], [-13.31, 3.91, 33.2], [-3.82, 3.74, 32.99], [-0.57, 2.98, 32.99], [-2.12, 4.8, 32.71], [-12.76, 0.64, 32.4], [-13.68, 4.98, 32.39], [-1.03, 4.01, 32.07], [-14.84, 4.95, 31.67], [-3.65, 2.26, 31.62], [-12.22, 1.32, 31.22], [-2.49, 2.3, 30.9], [-1.57, 3.33, 30.89], [-13.32, 2.09, 30.58], [-4.3, 0.3, 30.28], [-0.13, 1.07, 30.42], [-2.11, 1.19, 30.14], [-3.09, 0.3, 29.69], [-12.98, 2.95, 29.59], [-13.98, 3.76, 29.03], [-1.11, 3.73, 29.02], [-11.72, 3.05, 29.16], [-2.73, 4.83, 28.67], [-14.54, 0.49, 28.33], [-13.56, 4.86, 28.28], [-3.74, 3.95, 27.99], [-12.37, 4.88, 27.66], [-1.18, 2.14, 27.68], [-0.04, 1.41, 27.4], [-2.19, 2.25, 26.69], [-3.05, 3.32, 26.82], [-14.27, 1.65, 26.27], [-2.16, 1.37, 25.65], [-14.39, 0.94, 25.08], [-2.49, 4.73, 25.52], [-14.49, 4.96, 25.11], [-5.99, 2.34, 46.93], [-6.82, 0.83, 46.63], [-5.53, 3.19, 46.08], [-6.05, 4.51, 45.91], [-4.49, 2.9, 45.13], [-6.95, 0.72, 44.5], [-6.01, 5.14, 44.69], [-11.72, 3.64, 44.04], [-5.01, 4.81, 43.77], [-8.66, 2.24, 43.72], [-7.54, 1.34, 43.33], [-9.84, 2.19, 43.12], [-10.78, 3.25, 43.1], [-6.46, 2.14, 42.67], [-8.0, 0.31, 42.39], [-4.83, 0.96, 42.37], [-10.25, 1.11, 42.34], [-9.23, 0.26, 41.86], [-6.8, 2.99, 41.65], [-5.82, 3.9, 41.23], [-11.25, 3.74, 41.04], [-8.01, 2.99, 41.06], [-9.56, 4.79, 40.82], [-5.3, 0.64, 40.48], [-6.22, 4.98, 40.46], [-8.49, 4.01, 40.15], [-7.38, 4.95, 39.75], [-11.11, 2.26, 39.7], [-4.76, 1.32, 39.29], [-9.95, 2.3, 38.98], [-9.03, 3.33, 38.96], [-5.85, 2.12, 38.66], [-11.75, 0.3, 38.37], [-7.55, 1.05, 38.37], [-9.58, 1.23, 38.17], [-10.56, 0.32, 37.76], [-5.54, 2.97, 37.63], [-6.53, 3.86, 37.2], [-8.54, 3.76, 37.02], [-4.33, 3.02, 37.04], [-10.25, 4.84, 36.74], [-7.05, 0.61, 36.42], [-6.14, 4.95, 36.41], [-11.32, 4.02, 36.11], [-4.97, 4.95, 35.71], [-8.7, 2.26, 35.66], [-7.59, 1.34, 35.25], [-9.87, 2.26, 34.95], [-10.78, 3.29, 34.95], [-6.52, 2.15, 34.63], [-8.06, 0.32, 34.32], [-4.82, 1.07, 34.35], [-10.26, 1.17, 34.16], [-9.27, 0.28, 33.73], [-6.83, 3.0, 33.6], [-5.85, 3.91, 33.2], [-11.28, 3.74, 32.99], [-8.03, 2.98, 32.99], [-9.58, 4.8, 32.71], [-5.3, 0.64, 32.4], [-6.22, 4.98, 32.39], [-8.49, 4.01, 32.07], [-7.38, 4.95, 31.67], [-11.11, 2.26, 31.62], [-4.76, 1.32, 31.22], [-9.95, 2.3, 30.9], [-9.03, 3.33, 30.89], [-5.81, 2.15, 30.52], [-11.74, 0.32, 30.29], [-7.55, 1.2, 30.53], [-9.52, 1.22, 30.14], [-10.51, 0.32, 29.75], [-5.46, 2.97, 29.47], [-6.44, 3.83, 28.94], [-8.44, 3.77, 28.94], [-4.22, 2.94, 28.92], [-10.18, 4.83, 28.76], [-7.0, 0.49, 27.92], [-6.04, 4.86, 28.05], [-11.24, 4.01, 28.18], [-4.83, 4.8, 27.48], [-8.54, 2.23, 27.42], [-7.57, 1.27, 26.91], [-9.82, 2.3, 26.86], [-10.7, 3.31, 27.06], [-7.35, 1.13, 25.62], [-10.27, 1.3, 26.06], [-9.67, 0.76, 24.94], [-11.55, 4.38, 25.69], [-9.62, 4.8, 24.95]], "relaxed_positions_A": [[-5.07, 0.73, 7.0], [-7.56, 4.64, 7.0], [-6.84, 0.9, 6.83], [-9.32, 4.48, 6.83], [-4.97, 3.57, 8.32], [-7.46, 1.8, 8.32], [-6.87, 3.58, 8.35], [-9.35, 1.79, 8.35], [-4.98, 0.89, 9.93], [-7.47, 4.48, 9.93], [-6.88, 0.91, 9.91], [-9.37, 4.47, 9.91], [-4.98, 3.58, 11.46], [-7.47, 1.79, 11.46], [-6.88, 3.58, 11.46], [-9.36, 1.79, 11.46], [-4.98, 0.9, 13.01], [-7.47, 4.48, 13.01], [-6.88, 0.9, 13.01], [-9.36, 4.48, 13.01], [-4.98, 3.58, 14.56], [-7.47, 1.79, 14.56], [-6.88, 3.58, 14.56], [-9.36, 1.79, 14.56], [-4.98, 0.9, 16.11], [-7.47, 4.48, 16.11], [-6.88, 0.9, 16.11], [-9.36, 4.48, 16.11], [-4.98, 3.58, 17.66], [-7.47, 1.79, 17.66], [-6.88, 3.58, 17.66], [-9.36, 1.79, 17.66], [-4.98, 0.9, 19.22], [-7.45, 4.47, 19.22], [-6.88, 0.9, 19.22], [-9.36, 4.47, 19.19], [-4.97, 3.59, 20.76], [-7.43, 1.79, 20.8], [-6.86, 3.58, 20.75], [-9.35, 1.78, 20.74], [-4.99, 0.9, 22.38], [-7.46, 4.46, 22.34], [-6.9, 0.88, 22.38], [-9.35, 4.44, 22.22], [-5.15, 3.44, 23.67], [-7.39, 1.79, 23.98], [-6.92, 3.54, 23.82], [-9.34, 1.71, 23.86], [-0.1, 0.73, 7.0], [-2.59, 4.64, 7.0], [-1.86, 0.9, 6.83], [-4.35, 4.48, 6.83], [-14.91, 3.57, 8.32], [-2.48, 1.8, 8.32], [-1.89, 3.58, 8.35], [-4.38, 1.79, 8.35], [-0.01, 0.89, 9.93], [-2.49, 4.48, 9.93], [-1.91, 0.91, 9.91], [-4.39, 4.47, 9.91], [-0.01, 3.58, 11.46], [-2.49, 1.79, 11.46], [-1.9, 3.58, 11.46], [-4.39, 1.79, 11.46], [-0.01, 0.9, 13.01], [-2.49, 4.48, 13.01], [-1.91, 0.9, 13.01], [-4.39, 4.48, 13.01], [-0.01, 3.58, 14.56], [-2.49, 1.79, 14.56], [-1.91, 3.58, 14.56], [-4.39, 1.79, 14.56], [-0.01, 0.9, 16.11], [-2.49, 4.48, 16.11], [-1.91, 0.9, 16.11], [-4.39, 4.48, 16.11], [-0.01, 3.58, 17.66], [-2.49, 1.79, 17.66], [-1.91, 3.58, 17.66], [-4.39, 1.79, 17.66], [-0.02, 0.9, 19.22], [-2.49, 4.48, 19.23], [-1.91, 0.91, 19.25], [-4.38, 4.48, 19.21], [-0.02, 3.59, 20.78], [-2.51, 1.81, 20.82], [-1.91, 3.61, 20.8], [-4.4, 1.79, 20.77], [-0.05, 0.89, 22.32], [-2.5, 4.5, 22.41], [-1.91, 0.94, 22.43], [-4.39, 4.5, 22.33], [-0.06, 3.72, 23.92], [-2.61, 1.95, 23.95], [-1.88, 3.64, 23.92], [-4.41, 1.83, 23.83], [-10.05, 0.73, 7.0], [-12.53, 4.64, 7.0], [-11.81, 0.9, 6.83], [-14.29, 4.48, 6.83], [-9.94, 3.57, 8.32], [-12.43, 1.8, 8.32], [-11.84, 3.58, 8.35], [-14.32, 1.79, 8.35], [-9.95, 0.89, 9.93], [-12.44, 4.48, 9.93], [-11.85, 0.91, 9.91], [-14.34, 4.47, 9.91], [-9.95, 3.58, 11.46], [-12.44, 1.79, 11.46], [-11.85, 3.58, 11.46], [-14.33, 1.79, 11.46], [-9.95, 0.9, 13.01], [-12.44, 4.48, 13.01], [-11.85, 0.9, 13.01], [-14.34, 4.48, 13.01], [-9.95, 3.58, 14.56], [-12.44, 1.79, 14.56], [-11.85, 3.58, 14.56], [-14.34, 1.79, 14.56], [-9.95, 0.9, 16.11], [-12.44, 4.48, 16.11], [-11.85, 0.9, 16.11], [-14.34, 4.48, 16.11], [-9.95, 3.58, 17.66], [-12.44, 1.79, 17.66], [-11.85, 3.58, 17.66], [-14.34, 1.79, 17.66], [-9.93, 0.88, 19.2], [-12.45, 4.48, 19.2], [-11.84, 0.89, 19.2], [-14.34, 4.48, 19.22], [-9.95, 3.56, 20.71], [-12.43, 1.8, 20.72], [-11.85, 3.58, 20.75], [-14.33, 1.79, 20.79], [-9.89, 0.85, 22.26], [-12.41, 4.49, 22.32], [-11.81, 0.9, 22.29], [-14.31, 4.49, 22.33], [-9.9, 3.56, 23.75], [-12.47, 2.0, 23.57], [-11.77, 3.59, 23.82], [-14.28, 1.81, 23.9], [-13.46, 2.34, 46.93], [-14.29, 0.84, 46.63], [-13.0, 3.19, 46.08], [-13.52, 4.52, 45.9], [-11.96, 2.9, 45.13], [-14.42, 0.72, 44.5], [-13.48, 5.14, 44.69], [-4.28, 3.65, 44.04], [-12.47, 4.81, 43.77], [-1.21, 2.24, 43.72], [-0.1, 1.35, 43.33], [-2.4, 2.2, 43.12], [-3.34, 3.25, 43.1], [-13.93, 2.14, 42.66], [-0.55, 0.32, 42.39], [-12.3, 0.96, 42.37], [-2.8, 1.11, 42.34], [-1.79, 0.26, 41.86], [-14.27, 2.99, 41.65], [-13.29, 3.9, 41.23], [-3.81, 3.74, 41.03], [-0.56, 2.99, 41.06], [-2.11, 4.79, 40.82], [-12.77, 0.64, 40.48], [-13.69, 4.99, 40.46], [-1.04, 4.01, 40.15], [-14.85, 4.95, 39.75], [-3.66, 2.26, 39.7], [-12.23, 1.33, 39.29], [-2.5, 2.3, 38.98], [-1.59, 3.33, 38.96], [-13.32, 2.12, 38.66], [-4.31, 0.3, 38.37], [-0.11, 1.05, 38.37], [-2.13, 1.23, 38.17], [-3.11, 0.32, 37.76], [-13.01, 2.97, 37.63], [-14.0, 3.86, 37.2], [-1.1, 3.76, 37.02], [-11.8, 3.02, 37.04], [-2.8, 4.84, 36.74], [-14.52, 0.61, 36.42], [-13.61, 4.95, 36.41], [-3.87, 4.03, 36.11], [-12.44, 4.95, 35.71], [-1.26, 2.27, 35.66], [-0.15, 1.34, 35.25], [-2.42, 2.26, 34.95], [-3.33, 3.3, 34.94], [-13.99, 2.15, 34.63], [-0.61, 0.33, 34.32], [-12.29, 1.08, 34.35], [-2.81, 1.17, 34.16], [-1.82, 0.28, 33.73], [-14.3, 3.0, 33.6], [-13.32, 3.92, 33.2], [-3.84, 3.74, 32.99], [-0.58, 2.98, 32.99], [-2.13, 4.8, 32.71], [-12.77, 0.64, 32.4], [-13.69, 4.99, 32.38], [-1.04, 4.01, 32.07], [-14.85, 4.95, 31.67], [-3.66, 2.26, 31.62], [-12.23, 1.33, 31.21], [-2.5, 2.3, 30.9], [-1.59, 3.33, 30.89], [-13.34, 2.09, 30.59], [-4.3, 0.29, 30.29], [-0.14, 1.05, 30.37], [-2.11, 1.2, 30.13], [-3.09, 0.29, 29.69], [-12.99, 2.95, 29.59], [-14.0, 3.76, 29.05], [-1.13, 3.72, 29.0], [-11.74, 3.04, 29.14], [-2.75, 4.82, 28.67], [-14.56, 0.49, 28.35], [-13.58, 4.86, 28.29], [-3.77, 3.96, 27.97], [-12.39, 4.88, 27.67], [-1.19, 2.17, 27.69], [-0.05, 1.43, 27.41], [-2.21, 2.27, 26.69], [-3.08, 3.33, 26.81], [-14.26, 1.67, 26.3], [-2.17, 1.38, 25.67], [-14.41, 0.96, 25.1], [-2.41, 4.77, 25.53], [-14.53, 4.98, 25.15], [-6.0, 2.34, 46.93], [-6.83, 0.84, 46.63], [-5.54, 3.19, 46.08], [-6.06, 4.52, 45.9], [-4.5, 2.9, 45.13], [-6.96, 0.72, 44.5], [-6.03, 5.14, 44.69], [-11.74, 3.65, 44.04], [-5.02, 4.81, 43.77], [-8.67, 2.24, 43.72], [-7.55, 1.35, 43.33], [-9.85, 2.2, 43.12], [-10.79, 3.25, 43.1], [-6.48, 2.14, 42.66], [-8.01, 0.32, 42.39], [-4.84, 0.96, 42.37], [-10.26, 1.11, 42.34], [-9.24, 0.26, 41.86], [-6.81, 2.99, 41.65], [-5.83, 3.9, 41.23], [-11.26, 3.74, 41.03], [-8.02, 2.99, 41.06], [-9.57, 4.79, 40.82], [-5.32, 0.64, 40.48], [-6.23, 4.99, 40.46], [-8.5, 4.01, 40.15], [-7.39, 4.95, 39.75], [-11.12, 2.26, 39.7], [-4.77, 1.33, 39.29], [-9.96, 2.3, 38.98], [-9.04, 3.33, 38.96], [-5.86, 2.12, 38.66], [-11.77, 0.3, 38.37], [-7.56, 1.05, 38.37], [-9.59, 1.23, 38.17], [-10.57, 0.32, 37.76], [-5.56, 2.97, 37.63], [-6.54, 3.86, 37.2], [-8.56, 3.76, 37.02], [-4.34, 3.02, 37.04], [-10.26, 4.84, 36.74], [-7.06, 0.61, 36.42], [-6.15, 4.95, 36.41], [-11.33, 4.03, 36.11], [-4.98, 4.95, 35.71], [-8.71, 2.27, 35.66], [-7.6, 1.34, 35.25], [-9.88, 2.26, 34.95], [-10.79, 3.3, 34.94], [-6.53, 2.15, 34.63], [-8.07, 0.33, 34.32], [-4.83, 1.08, 34.35], [-10.27, 1.17, 34.16], [-9.28, 0.28, 33.73], [-6.84, 3.0, 33.6], [-5.86, 3.92, 33.2], [-11.29, 3.74, 32.99], [-8.04, 2.98, 32.99], [-9.59, 4.8, 32.71], [-5.32, 0.64, 32.4], [-6.23, 4.99, 32.38], [-8.5, 4.01, 32.07], [-7.39, 4.95, 31.67], [-11.12, 2.26, 31.62], [-4.77, 1.33, 31.21], [-9.96, 2.3, 30.9], [-9.04, 3.33, 30.89], [-5.83, 2.12, 30.5], [-11.76, 0.32, 30.3], [-7.52, 1.01, 30.24], [-9.55, 1.22, 30.13], [-10.53, 0.31, 29.74], [-5.48, 2.95, 29.46], [-6.46, 3.83, 28.95], [-8.49, 3.7, 28.89], [-4.24, 2.94, 28.91], [-10.19, 4.82, 28.75], [-7.03, 0.49, 27.99], [-6.06, 4.86, 28.07], [-11.26, 4.0, 28.17], [-4.86, 4.83, 27.49], [-8.6, 2.21, 27.43], [-7.59, 1.28, 26.95], [-9.87, 2.28, 26.87], [-10.73, 3.31, 27.05], [-7.27, 1.18, 25.68], [-10.33, 1.3, 26.06], [-9.69, 0.77, 24.94], [-11.59, 4.4, 25.7], [-9.63, 4.8, 24.96]], "largest_force_eV_per_A": 0.058}, "notes_on_the_results": {"warnings": ["LiB₃O₅'s bare levels, and so the dipole, are those of its partly filled plane, and may be far from a real surface's. So may the line-up, where the crystals hardly bond.", "The joined cell has rearranged, moving an atom of O in LiB₃O₅ by 2.6 Å, and another search could end elsewhere.", "The crystals have begun to react or mix, and the values include that. These atoms have lost at least half of their shortest bonds to their own crystal, and are bonded to the other: 2 O of LiB₃O₅ (from B to Al)."]}, "run_times": ["structure search with the learned potential PET-MAD and D3 (324 atoms): 1,598 s on 16 vCPUs (AMD EPYC).", "r²SCAN+rVV10 potentials and edges of a bulk crystal in our DFT code, 2 runs (4 to 36 atoms): 4 to 8 s each on 16 vCPUs (AMD EPYC).", "HSE06 band edges of a bulk crystal in our DFT code (4 atoms): 8 s on 16 vCPUs (Intel Xeon).", "HSE06 band edges of a bulk crystal in our DFT code (36 atoms): 11 s on 60 vCPUs (AMD EPYC).", "r²SCAN+rVV10 relaxation of a slab in our DFT code, 5 runs (144 to 324 atoms): 67 to 1,485 s each on 16 vCPUs (AMD EPYC).", "r²SCAN+rVV10 single point of a slab in our DFT code, 5 runs (144 to 324 atoms): 43 to 303 s each on 16 vCPUs (AMD EPYC, Intel Xeon)."]}